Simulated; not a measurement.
{"formula": "Ba5SbP2", "space_group": "I4/mcm", "property": "Bader charges", "method": {"name": "r²SCAN+rVV10, with Bader's analysis of the density", "program": "our DFT code", "known_error": "In our tests on over 100 crystals, our DFT code's and VASP's mean charges of an element differed by 0.01 e in the median, and by about 0.3 e at most, in perchlorates, where our DFT code's match a calculation with all the electrons."}, "notes": ["Sites are numbered by element in the order of the structure's list, and are given only where an element's atoms differ by 0.05 e or more.", "A Bader charge is not an oxidation state: in a salt it's usually smaller, and in an alloy it also counts how the atoms share the space.", "Our own script averages the atoms' charges, and gives any maximum of the density on a bond between two like atoms of a non-metal or metalloid to those atoms.", "Electrons between the atoms, as in an electride, count as an atom's unless the density has a maximum there.", "The values leave out spin–orbit coupling."], "caution": "The crystal's structure or ground state is in some doubt; see the notes after the results.", "structure": {"cell": {"a": 8.871, "c": 15.254}, "sites": [["Ba", "4c", 0, 0, 0], ["Ba", "16l", 0.1521, 0.6521, 0.1328], ["Sb", "4a", 0, 0, 0.25], ["P", "8h", 0.3437, 0.8437, 0]], "relaxed_in": "r²SCAN+rVV10", "starting_structure": "a guess, made by putting other elements into another crystal's structure, and relaxing or resizing it with learned potentials"}, "values": {"mean_charges_e": {"Ba": 1.17, "Sb": -1.96, "P": -1.87}, "charges_of_unlike_sites_e": {"Ba1": 1.26, "Ba2": 1.15}, "mean_basin_volumes_Å3": {"Ba": 31.8, "Sb": 60.9, "P": 38.5}, "electrons_outside_the_atoms_per_formula_unit": 0.16}, "ground_state": {"method": "r²SCAN+rVV10", "program": "our DFT code", "energy_above_hull_meV_per_atom": 0, "magnetic_order": "ferromagnetic", "kind_of_order_is_decided_in_this_method": false}, "notes_on_the_results": {"notes": ["The density has maxima away from the nuclei, whose 0.16 electrons per formula unit belong to no atom.", "The remaining notes are on the crystal's structure and ground state.", "The magnetic order is undecided, since a rougher run with opposed spins, which are slight within the atomic spheres, ended near or below parallel spins and wasn't followed up. DFT often gives a metal weak moments that the real one lacks, so this one's may not be real.", "The ground state's bands, in r²SCAN+rVV10, touch or overlap only slightly, and that functional can close a real gap."]}, "run_times": {"this_property": ["Our DFT code, r²SCAN+rVV10 single point with Bader charges (16 atoms, 144 k-points, spin-polarised): 73 s on 16 vCPUs (AMD EPYC)."]}}